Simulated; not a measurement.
{"formula": "La8Si3Sb3", "space_group": "C2", "property": "Bader charges", "method": {"name": "r²SCAN+rVV10, with Bader's analysis of the density", "program": "our DFT code", "known_error": "In our tests on over 100 crystals, our DFT code's and VASP's mean charges of an element differed by 0.01 e in the median, and by about 0.3 e at most, in perchlorates, where our DFT code's match a calculation with all the electrons."}, "notes": ["A Bader charge is not an oxidation state: in a salt it's usually smaller, and in an alloy it also counts how the atoms share the space.", "Our own script averages the atoms' charges, and gives any maximum of the density on a bond between two like atoms of a non-metal or metalloid to those atoms.", "Electrons between the atoms, as in an electride, count as an atom's unless the density has a maximum there.", "The values leave out spin–orbit coupling."], "values": {"mean_charges_e": {"La": 1.34, "Si": -1.9, "Sb": -1.68}, "mean_basin_volumes_Å3": {"La": 25.0, "Si": 35.2, "Sb": 40.5}}, "structure": {"cell": {"a": 13.367, "b": 9.459, "c": 9.567, "beta": 135.03}, "sites": [["La", "4c", 0.0583, 0, 0.3738], ["La", "4c", 0.0615, 0.3548, 0.2295], ["La", "4c", 0.1779, 0.7435, 0.1015], ["La", "4c", 0.1924, 0.614, 0.7698], ["Si", "2a", 0, 0.0475, 0], ["Si", "4c", 0.249, 0.4294, 0.1249], ["Sb", "2b", 0, 0.3093, 0.5], ["Sb", "4c", 0.129, 0.6765, 0.3813]], "relaxed_in": "r²SCAN+rVV10", "starting_structure": "a guess, made by putting other elements into another crystal's structure, and relaxing or resizing it with learned potentials"}, "ground_state": {"method": "r²SCAN+rVV10", "program": "our DFT code", "energy_above_hull_meV_per_atom": 7, "magnetic_order": "none"}, "run_times": {"this_property": ["Our DFT code, r²SCAN+rVV10 single point with Bader charges (14 atoms, 6×6×6 k-mesh): 39 s on 16 vCPUs (AMD EPYC)."]}}